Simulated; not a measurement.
{"material": "Fm-3m Pd(100) on I4/mcm Ba₃SiO₅(001)", "family": "metals on semiconductors and insulators", "design": {"substrate": "Ba3SiO5", "film": "Pd", "fit": 1}, "method": "One abrupt interface between two stoichiometric slabs in vacuum, at 0 K, with the film strained to the substrate. Indices are on the axes of each space group's standard setting. Each crystal was relaxed beforehand in r²SCAN+rVV10 in VASP. The learned potential PET-MAD ranked its faces and endings, and with D3 chose the arrangement, and but for magnetic metals and some other magnets set the film's thinning and inner displacements and each slab's far face, which DFT holds as they are. r²SCAN+rVV10 in our DFT code (PAW, 480 eV, dipole correction) relaxed up to 6 Å on each side of the interface, and the same atoms of each slab alone, for up to three pairs of endings. The values are those of the pair with the highest work of separation less the cost of its two cuts, which is the potential's less what the bare slabs gain in DFT. Band edges are those of the unstrained bulk crystals in HSE06, plus any spin–orbit shift from r²SCAN in VASP, lined up by the atoms' potentials in each slab's middle, and followed to the interface along any field there.", "check_against_measurements": {"summary": "The barriers were compared with published measurements on 249 pairs, whatever face was measured and with a pair's two barriers related by its measured gap, and were 0.45 eV off for electrons and 0.53 for holes (root mean square), with the largest misses on wide gaps. Their differences between two substrates under one metal beat predicting none, though for electrons only narrowly without the gaps of over 5 eV, but those between two metals on one substrate didn't: they were 0.44 eV off against 0.38, though 70% of those measured at 0.2 eV or more had the right sign. The works were compared with those of 62 pairs, mostly from liquid drops on ceramics or glass and then raised by 28% (the median by which the solid metals' calculated surface energies exceed their liquids' measured surface tensions), and were 0.76 J/m² too high on average, most of all on nitrides, SiC and diamond, and their differences were worse than predicting none (1.04 against 0.54 J/m²). The dipole is unchecked. Where two metals' barriers were calculated to differ by 0.65 eV or more, the measured difference was typically a third of that, so a ranking of metals is the calculation's, and may not hold in real contacts. The 25 electron barriers that were calculated at 0.6 eV or less, with 1.5 eV or more for holes, were 0.5 eV too low on average. About a fifth of the library was added after this comparison: most of its magnets, ordered alloys and semimetals, every crystal of over 24 atoms, and those with Pr, Nd or a noble gas. Eleven electron barriers with those metals, seven of them Cr's, were then 0.77 eV off, or 0.43 without Cr on BN, which was 2.2 eV too low. Three more were stopped unfinished.", "properties": {"electron barrier": {"bar": "missed, with an error in a change of substrate of 0.63 eV, against a bar of 0.40 and 1.31 for predicting no change", "least_change_taken_as_resolved": "0.65 eV"}, "hole barrier": {"bar": "missed, with an error in a change of substrate of 0.80 eV, against a bar of 0.40 and 1.71 for predicting no change", "least_change_taken_as_resolved": "0.8 eV"}}, "failed": {"a barrier's change between two metals on one substrate": "an error of 0.44 eV, against a bar of 0.40 and 0.38 for predicting no change", "work of separation": "an error in a change of 1.04 J/m², against a bar of 0.45 and 0.54 for predicting no change"}}, "known_limit": "Against measurements of liquid metals on crystals with a gap, this method's works of separation did worse than predicting no change. They are those of ideal, clean faces, and can be many times the measured ones, above all on diamond, SiC and nitrides. Our DFT code often warns that a k-mesh, which is shifted off Γ, lacks the crystal's symmetry. For 107 bulk crystals with that warning, the HSE06 gaps were within 0.1 eV of VASP's. Its effect on the slabs is untested.", "warnings": ["Nothing tests how far the two crystals would react in time, or whether this interface could be grown. Other faces, endings or oxygen contents can give very different values."], "caution": "Some of these results are doubtful; see the notes after them.", "substrate": {"formula": "Ba3SiO5", "space_group": "I4/mcm", "lattice_lengths_A": [7.252, 7.252, 11.241], "face": "(001)", "cells_in_the_ending": 1, "outer_planes_before_relaxing": "Ba₂O, O₄ at 1.8 Å, Ba₂Si₂ at 2.8 Å (the cut goes through a plane of Ba₄O₂, and leaves it partly filled, with Ba₂O)", "on_the_relaxed_bare_face": "each element's outermost atom lies at a depth of 0.0 Å for O, 0.1 Å for Ba and 2.6 Å for Si", "hse06_gap_eV": 4.94, "r2scan_rvv10_gap_without_spin_orbit_coupling_eV": 3.93, "spin_orbit_coupling_included": true, "bare_ionisation_energy_eV": 2.91, "bare_electron_affinity_eV": -2.03}, "film": {"formula": "Pd", "space_group": "Fm-3m", "lattice_lengths_A": [3.897, 3.897, 3.897], "face": "(100)", "cells_in_the_ending": 1, "outer_planes_before_relaxing": "Pd, Pd at 1.9 Å", "note": "The lattice lengths are the unstrained crystal's, and the bare levels the strained film's.", "bare_work_function_eV": 5.12}, "fit": "13 cells of Pd(100) on 2 of Ba₃SiO₅(001), with [05-1] along [110], in 105.2 Å² and 222 atoms; the film is strained by +3.2% and +3.2% in the plane and −5.1% along its normal", "values": {"electron_barrier_eV": 3.32, "hole_barrier_eV": 1.61, "work_of_separation_J_per_m2": 1.17, "shortest_distance_across_A": 2.06, "interface_dipole_eV": 3.83}, "standard_errors": {}, "definitions": {"electron_barrier_eV": "The substrate's conduction edge less the Fermi level.", "hole_barrier_eV": "The Fermi level less the substrate's valence edge.", "work_of_separation_J_per_m2": "The energy to part the interface into two relaxed slabs, with the film still strained.", "shortest_distance_across_A": "The shortest distance between an atom of the substrate and one of the film.", "interface_dipole_eV": "How far joining raises the film's levels against the substrate's, from where a common vacuum level puts them."}, "search": ["the learned potential PET-MAD, with D3's dispersion, relaxed 32 placings, and has a work of separation of 1.12 J/m² for this one", "Ba₃SiO₅ ends, before relaxing and in one cell of its face, in Ba₂O, O₄ at 1.8 Å, Ba₂Si₂ at 2.8 Å (the cut goes through a plane of Ba₄O₂, and leaves it partly filled, with Ba₂O)"], "other_endings": [], "bonding": "shortest distance across 2.06 Å (Pd–O, the film's atom first); contacts within 1.17 times their covalent radii and 0.7 Å of both atoms' shortest: Pd–O 3.8 per nm² at 2.06 Å, Pd–Ba 7.6 per nm² at 2.93–3.50 Å", "structure": {"cell_A": [[7.252, 7.252, 0.0], [-7.252, 7.252, 0.0], [0.0, 0.0, 48.0]], "symbols": "Ba Ba O O O O O Ba Ba Si Si O O O O Ba Ba Ba Ba O O O O O O Ba Ba Si Si O O O O Ba Ba Ba Ba O O O O O O Ba Ba Si Si O O O O Ba Ba Ba Ba O O O O O O Ba Ba Si Si O O O O Ba Ba O Ba Ba O O O O O Ba Ba Si Si O O O O Ba Ba Ba Ba O O O O O O Ba Ba Si Si O O O O Ba Ba Ba Ba O O O O O O Ba Ba Si Si O O O O Ba Ba Ba Ba O O O O O O Ba Ba Si Si O O O O Ba Ba O Pd Pd Pd Pd Pd Pd Pd Pd Pd Pd Pd Pd Pd Pd Pd Pd Pd Pd Pd Pd Pd Pd Pd Pd Pd Pd Pd Pd Pd Pd Pd Pd Pd Pd Pd Pd Pd Pd Pd Pd Pd Pd Pd Pd Pd Pd Pd Pd Pd Pd Pd Pd Pd Pd Pd Pd Pd Pd Pd Pd Pd Pd Pd Pd Pd Pd Pd Pd Pd Pd Pd Pd Pd Pd Pd Pd Pd Pd", "substrate_atoms": 144, "positions_from_the_learned_potential_A": [[-1.16, 9.18, 7.08], [1.16, 5.32, 7.08], [7.24, 7.24, 7.02], [-2.74, 8.32, 8.79], [-0.98, 11.71, 8.68], [2.74, 6.19, 8.77], [0.99, 2.77, 8.69], [0.0, 0.0, 9.8], [3.63, 3.63, 9.75], [0.0, 3.62, 9.68], [-3.63, 7.25, 9.66], [-0.88, 9.91, 10.69], [4.6, 6.38, 10.68], [0.88, 4.6, 10.68], [-4.6, 8.11, 10.69], [2.31, 5.93, 12.49], [-2.31, 8.57, 12.49], [1.32, 2.31, 12.49], [-1.32, 12.2, 12.49], [3.63, 3.63, 12.49], [0.0, 0.0, 12.49], [0.93, 4.55, 14.32], [-4.55, 8.18, 14.32], [-0.93, 9.95, 14.32], [4.55, 6.32, 14.32], [3.63, 3.63, 15.3], [0.0, 0.0, 15.3], [-3.63, 7.25, 15.3], [-0.0, 3.63, 15.3], [2.7, 6.32, 16.29], [0.93, 2.7, 16.29], [-2.7, 8.18, 16.29], [-0.93, 11.81, 16.29], [-1.32, 9.56, 18.11], [1.32, 4.94, 18.11], [4.94, 5.93, 18.11], [-4.94, 8.57, 18.11], [0.0, 0.0, 18.11], [3.63, 3.63, 18.11], [-2.7, 8.18, 19.94], [-0.93, 11.81, 19.94], [2.7, 6.32, 19.94], [0.93, 2.7, 19.94], [0.0, 0.0, 20.92], [3.63, 3.63, 20.92], [-0.0, 3.63, 20.92], [-3.63, 7.25, 20.92], [-0.93, 9.95, 21.91], [4.55, 6.32, 21.91], [0.93, 4.55, 21.91], [-4.55, 8.18, 21.91], [2.31, 5.95, 23.73], [-2.31, 8.56, 23.73], [1.31, 2.31, 23.75], [-1.31, 12.2, 23.76], [-3.63, 10.88, 23.78], [7.25, 7.25, 23.81], [0.96, 4.52, 25.52], [-4.52, 8.16, 25.57], [-0.95, 9.98, 25.51], [4.5, 6.33, 25.58], [-3.62, 10.88, 26.39], [0.0, 0.01, 26.48], [-3.58, 7.21, 26.54], [0.04, 3.61, 26.56], [2.6, 6.43, 27.54], [1.01, 2.63, 27.43], [-2.61, 8.1, 27.51], [-1.02, 11.86, 27.42], [4.78, 5.72, 29.2], [-4.77, 8.79, 29.21], [3.6, 3.66, 30.26], [-1.16, 1.93, 7.08], [1.16, 12.57, 7.08], [-0.01, 7.24, 7.02], [4.51, 8.32, 8.79], [-0.98, 4.45, 8.68], [-4.51, 6.19, 8.77], [0.99, 10.02, 8.69], [0.0, 7.25, 9.8], [-3.63, 3.63, 9.75], [0.0, 10.87, 9.68], [3.63, 7.25, 9.66], [-0.88, 2.66, 10.69], [-2.65, 6.38, 10.68], [0.88, 11.85, 10.68], [2.65, 8.11, 10.69], [-4.94, 5.93, 12.49], [4.94, 8.57, 12.49], [1.32, 9.56, 12.49], [-1.32, 4.94, 12.49], [3.63, 10.88, 12.49], [0.0, 7.25, 12.49], [0.93, 11.81, 14.32], [2.7, 8.18, 14.32], [-0.93, 2.7, 14.32], [-2.7, 6.32, 14.32], [3.63, 10.88, 15.3], [0.0, 7.25, 15.3], [3.63, 7.25, 15.3], [-0.0, 10.88, 15.3], [-4.55, 6.32, 16.29], [0.93, 9.95, 16.29], [4.55, 8.18, 16.29], [-0.93, 4.55, 16.29], [-1.32, 2.31, 18.11], [1.32, 12.2, 18.11], [-2.31, 5.93, 18.11], [2.31, 8.57, 18.11], [0.0, 7.25, 18.11], [3.63, 10.88, 18.11], [4.55, 8.18, 19.94], [-0.93, 4.55, 19.94], [-4.55, 6.32, 19.94], [0.93, 9.95, 19.94], [0.0, 7.25, 20.92], [3.63, 10.88, 20.92], [-0.0, 10.88, 20.92], [3.63, 7.25, 20.92], [-0.93, 2.7, 21.91], [-2.7, 6.32, 21.91], [0.93, 11.81, 21.91], [2.7, 8.18, 21.91], [-4.94, 5.94, 23.75], [4.94, 8.57, 23.75], [1.29, 9.59, 23.75], [-1.29, 4.92, 23.75], [-3.63, 3.63, 23.79], [-0.0, 7.25, 23.78], [0.9, 11.82, 25.53], [2.68, 8.19, 25.48], [-0.89, 2.68, 25.53], [-2.69, 6.31, 25.48], [-3.63, 3.63, 26.43], [0.0, 7.26, 26.44], [3.57, 7.3, 26.54], [-0.03, 10.9, 26.56], [-4.47, 6.26, 27.52], [0.95, 9.89, 27.39], [4.47, 8.26, 27.51], [-0.95, 4.6, 27.39], [-2.25, 5.71, 29.19], [2.26, 8.8, 29.2], [-3.64, 3.67, 30.36], [-4.49, 6.75, 40.98], [-5.61, 8.42, 39.16], [-4.5, 6.75, 37.33], [-5.6, 8.44, 35.5], [-4.48, 6.72, 33.69], [-5.64, 8.4, 31.93], [-1.15, 8.98, 40.98], [-2.26, 10.65, 39.16], [-1.15, 8.98, 37.33], [-2.27, 10.64, 35.5], [-1.15, 8.98, 33.62], [-2.23, 10.59, 31.7], [-1.71, 6.19, 40.98], [-2.82, 7.86, 39.16], [-1.71, 6.19, 37.33], [-2.81, 7.86, 35.48], [-1.7, 6.19, 33.64], [-2.82, 7.84, 31.82], [2.2, 11.21, 40.98], [1.08, 12.88, 39.16], [2.2, 11.21, 37.33], [1.08, 12.88, 35.51], [2.16, 11.2, 33.69], [1.04, 12.92, 31.84], [1.64, 8.42, 40.98], [0.52, 10.1, 39.16], [1.64, 8.42, 37.33], [0.51, 10.08, 35.5], [1.64, 8.43, 33.64], [0.53, 10.09, 31.81], [1.08, 5.63, 40.98], [-0.03, 7.31, 39.16], [1.08, 5.63, 37.33], [-0.03, 7.31, 35.49], [1.1, 5.63, 33.62], [-0.03, 7.31, 31.76], [0.53, 2.84, 40.98], [-0.59, 4.52, 39.16], [0.52, 2.84, 37.33], [-0.58, 4.54, 35.5], [0.55, 2.89, 33.66], [-0.59, 4.53, 31.81], [-2.26, 3.4, 40.98], [-3.38, 5.07, 39.16], [-2.26, 3.4, 37.33], [-3.38, 5.07, 35.51], [-2.23, 3.42, 33.69], [-3.49, 5.1, 31.83], [4.43, 7.86, 40.98], [3.31, 9.54, 39.16], [4.43, 7.86, 37.33], [3.31, 9.54, 35.51], [4.41, 7.9, 33.69], [3.42, 9.52, 31.84], [3.87, 5.07, 40.98], [2.76, 6.75, 39.16], [3.87, 5.07, 37.33], [2.74, 6.75, 35.48], [3.86, 5.05, 33.65], [2.77, 6.77, 31.82], [-3.94, 9.54, 40.98], [2.2, 3.96, 39.16], [-3.94, 9.54, 37.33], [2.2, 3.97, 35.51], [-3.92, 9.56, 33.65], [2.18, 4.01, 31.69], [-0.03, 0.05, 40.98], [-1.15, 1.73, 39.16], [-0.03, 0.05, 37.33], [-1.14, 1.74, 35.51], [-0.03, 0.06, 33.73], [-1.11, 1.71, 31.84], [-0.59, 11.77, 40.98], [5.55, 6.19, 39.16], [-0.59, 11.77, 37.33], [5.53, 6.17, 35.5], [-0.62, 11.73, 33.66], [5.57, 6.22, 31.92]], "relaxed_positions_A": [[-1.16, 9.18, 7.08], [1.16, 5.32, 7.08], [7.24, 7.24, 7.02], [-2.74, 8.32, 8.79], [-0.98, 11.71, 8.68], [2.74, 6.19, 8.77], [0.99, 2.77, 8.69], [0.0, 0.0, 9.8], [3.63, 3.63, 9.75], [0.0, 3.62, 9.68], [-3.63, 7.25, 9.66], [-0.88, 9.91, 10.69], [4.6, 6.38, 10.68], [0.88, 4.6, 10.68], [-4.6, 8.11, 10.69], [2.31, 5.93, 12.49], [-2.31, 8.57, 12.49], [1.32, 2.31, 12.49], [-1.32, 12.2, 12.49], [3.63, 3.63, 12.49], [0.0, 0.0, 12.49], [0.93, 4.55, 14.32], [-4.55, 8.18, 14.32], [-0.93, 9.95, 14.32], [4.55, 6.32, 14.32], [3.63, 3.63, 15.3], [0.0, 0.0, 15.3], [-3.63, 7.25, 15.3], [0.0, 3.63, 15.3], [2.7, 6.32, 16.29], [0.93, 2.7, 16.29], [-2.7, 8.18, 16.29], [-0.93, 11.81, 16.29], [-1.32, 9.56, 18.11], [1.32, 4.94, 18.11], [4.94, 5.93, 18.11], [-4.94, 8.57, 18.11], [0.0, 0.0, 18.11], [3.63, 3.63, 18.11], [-2.7, 8.18, 19.94], [-0.93, 11.81, 19.94], [2.7, 6.32, 19.94], [0.93, 2.7, 19.94], [0.0, 0.0, 20.92], [3.63, 3.63, 20.92], [0.0, 3.63, 20.92], [-3.63, 7.25, 20.92], [-0.93, 9.95, 21.91], [4.55, 6.32, 21.91], [0.93, 4.55, 21.91], [-4.55, 8.18, 21.91], [2.31, 5.95, 23.73], [-2.31, 8.55, 23.73], [1.3, 2.31, 23.75], [-1.3, 12.2, 23.76], [-3.63, 10.88, 23.79], [7.25, 7.25, 23.82], [0.97, 4.51, 25.51], [-4.51, 8.17, 25.58], [-0.96, 10.0, 25.51], [4.5, 6.34, 25.59], [-3.62, 10.88, 26.36], [0.0, 0.0, 26.49], [-3.58, 7.22, 26.55], [0.04, 3.6, 26.55], [2.6, 6.42, 27.54], [1.01, 2.63, 27.42], [-2.62, 8.11, 27.53], [-1.01, 11.88, 27.42], [4.75, 5.7, 29.18], [-4.75, 8.82, 29.19], [3.6, 3.66, 30.26], [-1.16, 1.93, 7.08], [1.16, 12.57, 7.08], [-0.01, 7.24, 7.02], [4.51, 8.32, 8.79], [-0.98, 4.45, 8.68], [-4.51, 6.19, 8.77], [0.99, 10.02, 8.69], [0.0, 7.25, 9.8], [-3.63, 3.63, 9.75], [0.0, 10.87, 9.68], [3.63, 7.25, 9.66], [-0.88, 2.66, 10.69], [-2.65, 6.38, 10.68], [0.88, 11.85, 10.68], [2.65, 8.11, 10.69], [-4.94, 5.93, 12.49], [4.94, 8.57, 12.49], [1.32, 9.56, 12.49], [-1.32, 4.94, 12.49], [3.63, 10.88, 12.49], [0.0, 7.25, 12.49], [0.93, 11.81, 14.32], [2.7, 8.18, 14.32], [-0.93, 2.7, 14.32], [-2.7, 6.32, 14.32], [3.63, 10.88, 15.3], [0.0, 7.25, 15.3], [3.63, 7.25, 15.3], [0.0, 10.88, 15.3], [-4.55, 6.32, 16.29], [0.93, 9.95, 16.29], [4.55, 8.18, 16.29], [-0.93, 4.55, 16.29], [-1.32, 2.31, 18.11], [1.32, 12.2, 18.11], [-2.31, 5.93, 18.11], [2.31, 8.57, 18.11], [0.0, 7.25, 18.11], [3.63, 10.88, 18.11], [4.55, 8.18, 19.94], [-0.93, 4.55, 19.94], [-4.55, 6.32, 19.94], [0.93, 9.95, 19.94], [0.0, 7.25, 20.92], [3.63, 10.88, 20.92], [0.0, 10.88, 20.92], [3.63, 7.25, 20.92], [-0.93, 2.7, 21.91], [-2.7, 6.32, 21.91], [0.93, 11.81, 21.91], [2.7, 8.18, 21.91], [-4.94, 5.95, 23.75], [4.93, 8.56, 23.75], [1.29, 9.59, 23.75], [-1.29, 4.92, 23.76], [-3.62, 3.63, 23.8], [-0.0, 7.25, 23.79], [0.89, 11.83, 25.53], [2.68, 8.19, 25.48], [-0.89, 2.68, 25.52], [-2.69, 6.32, 25.49], [-3.63, 3.63, 26.42], [0.0, 7.26, 26.44], [3.57, 7.3, 26.55], [-0.04, 10.9, 26.55], [-4.46, 6.26, 27.53], [0.95, 9.89, 27.37], [4.46, 8.26, 27.53], [-0.95, 4.61, 27.37], [-2.24, 5.7, 29.18], [2.25, 8.83, 29.18], [-3.64, 3.66, 30.35], [-4.49, 6.74, 40.99], [-5.61, 8.42, 39.17], [-4.49, 6.74, 37.35], [-5.58, 8.42, 35.52], [-4.47, 6.7, 33.71], [-5.64, 8.37, 31.94], [-1.14, 8.97, 40.99], [-2.26, 10.65, 39.17], [-1.14, 8.97, 37.35], [-2.27, 10.64, 35.52], [-1.16, 8.97, 33.65], [-2.23, 10.57, 31.7], [-1.7, 6.18, 40.99], [-2.82, 7.86, 39.17], [-1.7, 6.18, 37.35], [-2.81, 7.85, 35.51], [-1.7, 6.17, 33.67], [-2.82, 7.81, 31.85], [2.2, 11.2, 40.99], [1.09, 12.88, 39.17], [2.2, 11.2, 37.35], [1.07, 12.87, 35.53], [2.16, 11.18, 33.71], [1.03, 12.9, 31.86], [1.65, 8.42, 40.99], [0.53, 10.09, 39.17], [1.64, 8.42, 37.35], [0.51, 10.07, 35.53], [1.64, 8.43, 33.67], [0.51, 10.07, 31.83], [1.09, 5.63, 40.99], [-0.03, 7.3, 39.17], [1.09, 5.63, 37.35], [-0.03, 7.3, 35.52], [1.1, 5.62, 33.65], [-0.03, 7.3, 31.78], [0.53, 2.84, 40.99], [-0.59, 4.51, 39.17], [0.53, 2.84, 37.35], [-0.57, 4.53, 35.53], [0.57, 2.88, 33.68], [-0.56, 4.52, 31.83], [-2.26, 3.39, 40.99], [-3.38, 5.07, 39.17], [-2.26, 3.39, 37.35], [-3.38, 5.06, 35.53], [-2.22, 3.42, 33.71], [-3.52, 5.09, 31.84], [4.44, 7.86, 40.99], [3.32, 9.53, 39.17], [4.43, 7.86, 37.35], [3.32, 9.54, 35.53], [4.42, 7.89, 33.71], [3.45, 9.52, 31.84], [3.88, 5.07, 40.99], [2.76, 6.74, 39.17], [3.88, 5.07, 37.35], [2.75, 6.75, 35.51], [3.87, 5.04, 33.66], [2.77, 6.78, 31.85], [-3.93, 9.53, 40.99], [2.2, 3.95, 39.17], [-3.93, 9.53, 37.35], [2.21, 3.96, 35.52], [-3.93, 9.56, 33.66], [2.18, 4.02, 31.7], [-0.03, 0.05, 40.99], [-1.14, 1.72, 39.17], [-0.03, 0.05, 37.35], [-1.13, 1.73, 35.53], [-0.03, 0.05, 33.76], [-1.09, 1.7, 31.86], [-0.59, 11.76, 40.99], [5.55, 6.18, 39.17], [-0.59, 11.76, 37.35], [5.52, 6.18, 35.52], [-0.62, 11.72, 33.68], [5.57, 6.23, 31.94]], "largest_force_eV_per_A": 0.02}, "notes_on_the_results": {"warnings": ["Alone, the slab of Ba₃SiO₅ has states deep in its gap, as a face that isn't fully reconstructed does. Its bare levels, the dipole and the work may therefore be far from a real surface's, and so may the line-up where the crystals hardly bond."]}, "run_times": ["structure search with the learned potential PET-MAD and D3 (222 atoms): 451 s on 16 vCPUs (Intel Xeon).", "r²SCAN+rVV10 potentials and edges of a bulk crystal in our DFT code (18 atoms): 9 s on 16 vCPUs (AMD EPYC).", "HSE06 band edges of a bulk crystal in our DFT code (18 atoms): 22 s on 16 vCPUs (Intel Xeon).", "r²SCAN+rVV10 relaxation of a slab in our DFT code, 3 runs (78 to 222 atoms): 97 to 1,943 s each on 16 vCPUs (Intel Xeon).", "r²SCAN+rVV10 single point of a slab in our DFT code (222 atoms): 1,159 s on 60 vCPUs (Intel Xeon).", "r²SCAN+rVV10 single point of a slab in our DFT code, 2 runs (78 to 144 atoms): 330 to 341 s each on 16 vCPUs (Intel Xeon)."]}